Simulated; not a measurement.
{"formula": "CuP15", "space_group": "P-1", "property": "Bader charges", "method": {"name": "r²SCAN+rVV10, with Bader's analysis of the density", "program": "our DFT code", "known_error": "In our tests on over 100 crystals, our DFT code's and VASP's mean charges of an element differed by 0.01 e in the median, and by about 0.3 e at most, in perchlorates, where our DFT code's match a calculation with all the electrons."}, "notes": ["Sites are numbered by element in the order of the structure's list, and are given only where an element's atoms differ by 0.05 e or more.", "A Bader charge is not an oxidation state: in a salt it's usually smaller, and in an alloy it also counts how the atoms share the space.", "Our own script averages the atoms' charges, and gives any maximum of the density on a bond between two like atoms of a non-metal or metalloid to those atoms.", "The remaining notes are on the crystal's structure and ground state.", "The gap in r²SCAN+rVV10 is typically 20 to 30% too narrow, by our tests."], "structure": {"cell": {"a": 6.981, "b": 8.866, "c": 10.96, "alpha": 101.86, "beta": 97.26, "gamma": 105.4}, "sites": [["Cu", "2i", 0.129, 0.2741, 0.4928], ["P", "2i", 0.0593, 0.4493, 0.2167], ["P", "2i", 0.0404, 0.8353, 0.3623], ["P", "2i", 0.1047, 0.658, 0.6455], ["P", "2i", 0.111, 0.2277, 0.841], ["P", "2i", 0.161, 0.837, 0.0756], ["P", "2i", 0.1881, 0.0902, 0.1617], ["P", "2i", 0.1862, 0.4904, 0.8987], ["P", "2i", 0.2466, 0.6822, 0.3429], ["P", "2i", 0.2557, 0.0893, 0.3668], ["P", "2i", 0.2947, 0.8848, 0.7806], ["P", "2i", 0.3278, 0.5299, 0.6034], ["P", "2i", 0.4063, 0.7825, 0.205], ["P", "2i", 0.4457, 0.5481, 0.8], ["P", "2i", 0.4755, 0.1925, 0.1055], ["P", "2i", 0.4592, 0.9913, 0.6473]], "relaxed_in": "r²SCAN+rVV10", "starting_structure": "a guess, made by putting other elements into another crystal's structure, and relaxing or resizing it with learned potentials"}, "values": {"mean_charges_e": {"Cu": 0.33, "P": -0.02}, "charges_of_unlike_sites_e": {"P1": 0.0, "P2": -0.07, "P3": -0.09, "P4": 0.03, "P5": 0.0, "P6": 0.01, "P7": -0.03, "P8": 0.0, "P9": -0.06, "P10": 0.0, "P11": -0.13, "P12": 0.03, "P13": 0.0, "P14": -0.02, "P15": -0.01}, "mean_basin_volumes_Å3": {"Cu": 15.3, "P": 19.9}}, "ground_state": {"method": "r²SCAN+rVV10", "program": "our DFT code", "energy_above_hull_meV_per_atom": 30, "magnetic_order": "none"}, "run_times": {"this_property": ["Our DFT code, r²SCAN+rVV10 single point with Bader charges (32 atoms, 72 k-points): 35 s on 16 vCPUs (AMD EPYC)."]}}